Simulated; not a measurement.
{"material": "amorphous Si₈₁La₁₉ oxynitride with 29% N", "family": "silicate, aluminate and oxynitride glasses", "design": {"Al": 0, "Mg": 0, "Sr": 0, "La": 19, "Y": 0, "Sc": 0, "Ta": 0, "Ti": 0, "nitrogen": 29}, "nominal_atomic_percent": {"Si": 30.41, "La": 7.13, "O": 44.35, "N": 18.11}, "method": "One small cell of this glass, which a learned potential quenched from the melt. r²SCAN in the DFT code relaxed the atoms without spin, in a cell whose volume the potential had set, and HSE06 was run on the result. A gap lies between a cell's highest filled and lowest empty levels at Γ, so tail and defect states count. The formation energy is from the elements' crystals and O₂ and N₂ molecules, with no correction. The quench is many orders of magnitude faster than any real melt's, and the glass has no hydrogen or pores, so a deposited film may be denser or lighter. This composition may crystallise, unmix or lose nitrogen when it is really melted.", "check_against_measurements": "None of these values has been checked against measurements.", "atoms_in_the_cell": {"La": 5, "N": 15, "O": 35, "Si": 25}, "shows_crystalline_order": false, "formation_energy_ev_per_atom": -2.416, "r2scan_gap_ev": 3.37, "hse06_gap_ev": 4.681, "relaxation": {"converged": true, "steps": 8, "energy_change_ev": -0.157, "largest_force_left_ev_per_angstrom": 0.047}, "structure_from_the_learned_potential": {"cubic_cell_side_angstrom": 10.29, "positions_angstrom": {"La": [[6.464, 0.846, 3.304], [0.154, 1.134, 2.356], [3.51, 9.012, 4.535], [2.738, 4.451, 4.093], [0.418, 5.757, 6.521]], "N": [[5.699, 9.511, 4.796], [6.403, 4.208, 6.995], [0.379, 2.405, 0.016], [8.328, 5.089, 3.508], [6.646, 8.479, 7.328], [2.083, 0.887, 6.317], [4.43, 2.825, 6.801], [9.084, 4.884, 0.677], [1.525, 10.072, 8.977], [6.625, 3.767, 1.575], [8.733, 3.415, 8.469], [3.929, 8.082, 6.726], [4.278, 8.958, 9.386], [2.518, 0.742, 0.718], [10.053, 1.226, 7.266]], "O": [[9.751, 7.32, 4.598], [2.013, 6.851, 8.333], [5.217, 3.612, 9.412], [4.175, 2.827, 1.392], [8.184, 6.098, 7.583], [0.552, 4.744, 4.194], [8.891, 4.224, 5.905], [6.637, 9.197, 0.325], [8.479, 7.455, 9.645], [2.583, 6.04, 5.869], [3.021, 6.712, 3.071], [8.245, 0.474, 1.58], [7.256, 1.696, 6.952], [4.852, 7.416, 1.329], [10.135, 2.315, 4.735], [8.19, 0.678, 9.18], [8.419, 9.495, 5.288], [4.527, 0.326, 7.375], [0.548, 9.702, 3.989], [0.436, 8.868, 6.527], [2.755, 5.887, 0.477], [2.514, 8.437, 1.011], [1.417, 3.559, 6.374], [7.238, 7.329, 4.595], [6.2, 2.53, 4.677], [2.184, 2.335, 2.929], [4.106, 5.439, 7.915], [9.025, 2.994, 2.776], [0.433, 6.992, 0.301], [4.154, 0.536, 2.878], [6.061, 6.941, 9.341], [6.079, 1.411, 0.362], [0.698, 4.872, 9.106], [2.729, 2.135, 8.649], [8.668, 7.26, 2.078]], "Si": [[3.28, 6.653, 7.222], [9.161, 6.638, 0.614], [4.893, 9.044, 7.693], [7.343, 0.375, 0.238], [9.932, 8.921, 5.046], [4.953, 4.088, 7.906], [1.639, 1.48, 9.693], [6.944, 8.69, 5.539], [1.515, 6.149, 9.742], [9.432, 3.885, 4.248], [3.303, 1.593, 1.987], [7.372, 7.303, 8.426], [8.116, 4.227, 2.013], [8.003, 4.467, 7.298], [0.951, 10.232, 7.364], [3.419, 1.536, 7.273], [9.857, 3.804, 9.783], [2.781, 9.532, 10.108], [6.1, 2.666, 6.251], [5.461, 8.131, 0.01], [3.258, 7.065, 1.528], [8.443, 6.744, 3.652], [5.604, 2.998, 0.584], [0.754, 2.125, 6.112], [8.558, 1.722, 7.97]]}}, "structure_relaxed_by_dft": {"cubic_cell_side_angstrom": 10.29, "positions_angstrom": {"La": [[6.402, 0.944, 3.262], [0.125, 1.118, 2.367], [3.551, 8.959, 4.488], [2.762, 4.425, 4.053], [0.427, 5.725, 6.532]], "N": [[5.71, 9.555, 4.792], [6.376, 4.228, 7.003], [0.345, 2.404, 0.005], [8.368, 5.101, 3.483], [6.649, 8.474, 7.308], [2.056, 0.921, 6.345], [4.429, 2.812, 6.856], [9.067, 4.904, 0.656], [1.539, 10.076, 8.97], [6.713, 3.594, 1.604], [8.726, 3.423, 8.449], [3.92, 8.075, 6.739], [4.299, 8.949, 9.39], [2.518, 0.751, 0.711], [10.035, 1.219, 7.281]], "O": [[9.753, 7.321, 4.604], [1.997, 6.836, 8.313], [5.231, 3.643, 9.469], [4.214, 2.81, 1.477], [8.184, 6.094, 7.587], [0.58, 4.748, 4.22], [8.871, 4.247, 5.886], [6.673, 9.172, 0.349], [8.521, 7.479, 9.613], [2.59, 6.037, 5.852], [3.055, 6.666, 3.025], [8.222, 0.527, 1.571], [7.264, 1.728, 6.904], [4.872, 7.399, 1.321], [10.132, 2.317, 4.768], [8.139, 0.692, 9.168], [8.434, 9.489, 5.306], [4.502, 0.32, 7.401], [0.533, 9.694, 3.979], [0.447, 8.875, 6.53], [2.778, 5.881, 0.434], [2.532, 8.433, 1.004], [1.381, 3.571, 6.454], [7.232, 7.355, 4.56], [6.107, 2.626, 4.673], [2.186, 2.331, 2.94], [4.096, 5.445, 7.938], [9.105, 3.02, 2.776], [0.459, 6.985, 0.309], [4.105, 0.483, 2.871], [6.098, 6.932, 9.351], [6.005, 1.351, 0.332], [0.689, 4.866, 9.1], [2.722, 2.146, 8.682], [8.665, 7.277, 2.057]], "Si": [[3.282, 6.637, 7.21], [9.175, 6.654, 0.602], [4.884, 9.047, 7.693], [7.32, 0.383, 0.241], [9.94, 8.92, 5.051], [4.949, 4.085, 7.947], [1.617, 1.485, 9.7], [6.948, 8.713, 5.516], [1.517, 6.133, 9.726], [9.454, 3.885, 4.243], [3.29, 1.578, 2.002], [7.387, 7.313, 8.419], [8.151, 4.213, 2.007], [7.984, 4.477, 7.274], [0.944, 10.235, 7.367], [3.401, 1.533, 7.309], [9.838, 3.809, 9.769], [2.792, 9.539, 10.102], [6.075, 2.693, 6.25], [5.489, 8.12, 0.013], [3.279, 7.051, 1.49], [8.455, 6.758, 3.645], [5.615, 2.953, 0.604], [0.736, 2.136, 6.151], [8.531, 1.726, 7.965]]}}, "run_times": ["a learned potential's quench at 7 K/ps in LAMMPS, 4 melts to a run, 4 runs (400 to 402 atoms): 4,131 to 5,587 s each on 4 vCPUs (AMD EPYC).", "a learned potential's quench of 6 small cells in LAMMPS (80 atoms): 349 s on 4 vCPUs (AMD EPYC).", "r²SCAN relaxation, 6 runs (77 to 80 atoms): 33 to 83 s each on 16 vCPUs (AMD EPYC, Intel Xeon).", "r²SCAN single point, 6 runs (77 to 80 atoms): 5 to 10 s each on 16 vCPUs (AMD EPYC).", "HSE06 single point, 6 runs (77 to 80 atoms): 12 to 23 s each on 16 vCPUs (AMD EPYC, Intel Xeon)."]}